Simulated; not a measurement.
{"material": "Pm-3m HoHg(100) on P6₃mc CdSe(11-20)", "family": "metals on semiconductors and insulators", "design": {"substrate": "CdSe", "film": "HoHg", "fit": 1}, "method": "One abrupt interface between two stoichiometric slabs in vacuum, at 0 K, with the film strained to the substrate. Indices are on the axes of each space group's standard setting. Each crystal was relaxed beforehand in r²SCAN+rVV10 in VASP. The learned potential PET-MAD ranked its faces and endings, and with D3 chose the arrangement, and but for magnetic metals and some other magnets set the film's thinning and inner displacements and each slab's far face, which DFT holds as they are. r²SCAN+rVV10 in our DFT code (PAW, 480 eV, dipole correction) relaxed up to 6 Å on each side of the interface, and the same atoms of each slab alone, for up to three pairs of endings. The values are those of the pair with the highest work of separation less the cost of its two cuts, which is the potential's less what the bare slabs gain in DFT. Band edges are those of the unstrained bulk crystals in HSE06, plus any spin–orbit shift from r²SCAN in VASP, lined up by the atoms' potentials in each slab's middle, and followed to the interface along any field there.", "check_against_measurements": {"summary": "The barriers were compared with published measurements on 249 pairs, whatever face was measured and with a pair's two barriers related by its measured gap, and were 0.45 eV off for electrons and 0.53 for holes (root mean square), with the largest misses on wide gaps. Their differences between two substrates under one metal beat predicting none, though for electrons only narrowly without the gaps of over 5 eV, but those between two metals on one substrate didn't: they were 0.44 eV off against 0.38, though 70% of those measured at 0.2 eV or more had the right sign. The works were compared with those of 62 pairs, mostly from liquid drops on ceramics or glass and then raised by 28% (the median by which the solid metals' calculated surface energies exceed their liquids' measured surface tensions), and were 0.76 J/m² too high on average, most of all on nitrides, SiC and diamond, and their differences were worse than predicting none (1.04 against 0.54 J/m²). The dipole is unchecked. Where two metals' barriers were calculated to differ by 0.65 eV or more, the measured difference was typically a third of that, so a ranking of metals is the calculation's, and may not hold in real contacts. The 25 electron barriers that were calculated at 0.6 eV or less, with 1.5 eV or more for holes, were 0.5 eV too low on average. About a fifth of the library was added after this comparison: most of its magnets, ordered alloys and semimetals, every crystal of over 24 atoms, and those with Pr, Nd or a noble gas. Eleven electron barriers with those metals, seven of them Cr's, were then 0.77 eV off, or 0.43 without Cr on BN, which was 2.2 eV too low. Three more were stopped unfinished.", "properties": {"electron barrier": {"bar": "missed, with an error in a change of substrate of 0.63 eV, against a bar of 0.40 and 1.31 for predicting no change", "least_change_taken_as_resolved": "0.65 eV"}, "hole barrier": {"bar": "missed, with an error in a change of substrate of 0.80 eV, against a bar of 0.40 and 1.71 for predicting no change", "least_change_taken_as_resolved": "0.8 eV"}}, "failed": {"a barrier's change between two metals on one substrate": "an error of 0.44 eV, against a bar of 0.40 and 0.38 for predicting no change", "work of separation": "an error in a change of 1.04 J/m², against a bar of 0.45 and 0.54 for predicting no change"}}, "known_limit": "Against measurements of liquid metals on crystals with a gap, this method's works of separation did worse than predicting no change. They are those of ideal, clean faces, and can be many times the measured ones, above all on diamond, SiC and nitrides. Where our DFT code holds a lanthanide's 4f shell in the core, it uses pslibrary's PAW files with an added f projector. That projector was set by agreement with VASP, so a repeat in VASP isn't wholly independent.", "warnings": ["The 4f electrons of Ho are held in the core, as for a trivalent atom, by pslibrary's PAW files with an added f projector that was set by agreement with VASP.", "Nothing tests how far the two crystals would react in time, or whether this interface could be grown. Other faces, endings or oxygen contents can give very different values."], "caution": "Some of these results are doubtful; see the notes after them.", "substrate": {"formula": "CdSe", "space_group": "P6_3mc", "lattice_lengths_A": [4.328, 4.328, 7.049], "face": "(11-20)", "cells_in_the_ending": 1, "outer_planes_before_relaxing": "Cd₂Se₂, Cd₂Se₂ at 2.2 Å", "on_the_relaxed_bare_face": "each element's outermost atom lies at a depth of 0.0 Å for Se and 0.7 Å for Cd", "hse06_gap_eV": 1.46, "r2scan_rvv10_gap_without_spin_orbit_coupling_eV": 1.08, "spin_orbit_coupling_included": true, "bare_ionisation_energy_eV": 6.15, "bare_electron_affinity_eV": 4.69}, "film": {"formula": "HoHg", "space_group": "Pm-3m", "lattice_lengths_A": [3.66, 3.66, 3.66], "face": "(100)", "cells_in_the_ending": 1, "outer_planes_before_relaxing": "Ho, Hg at 1.8 Å", "on_the_relaxed_bare_face": "each element's outermost atom lies at a depth of 0.0 Å for Ho and 1.7 Å for Hg", "note": "The lattice lengths are the unstrained crystal's, and the bare levels the strained film's.", "bare_work_function_eV": 3.31}, "fit": "4 cells of HoHg(100) on 1 of CdSe(11-20), with [001] along [0001], in 52.8 Å² and 76 atoms; the film is strained by +2.4% and −3.7% in the plane and +1.0% along its normal", "values": {"electron_barrier_eV": -0.36, "hole_barrier_eV": 1.82, "work_of_separation_J_per_m2": 2.19, "shortest_distance_across_A": 2.84, "interface_dipole_eV": -1.02}, "standard_errors": {"electron_barrier_eV": 0.36, "hole_barrier_eV": 0.36, "interface_dipole_eV": 0.36}, "definitions": {"electron_barrier_eV": "The substrate's conduction edge less the Fermi level.", "hole_barrier_eV": "The Fermi level less the substrate's valence edge.", "work_of_separation_J_per_m2": "The energy to part the interface into two relaxed slabs, with the film still strained.", "shortest_distance_across_A": "The shortest distance between an atom of the substrate and one of the film.", "interface_dipole_eV": "How far joining raises the film's levels against the substrate's, from where a common vacuum level puts them.", "standard_errors": "Rough allowances for tied endings, a field in a slab, charge in r²SCAN's bands or a semimetal's gap on the k-mesh. They aren't statistical, and leave out the method's own error."}, "search": ["the learned potential PET-MAD, with D3's dispersion, relaxed 32 placings of 2 pairs of endings, and has a work of separation of 2.26 J/m² for this one", "CdSe ends, before relaxing and in one cell of its face, in Cd₂Se₂, Cd₂Se₂ at 2.2 Å", "HoHg ends, before relaxing and in one cell of its face, in Ho, Hg at 1.8 Å", "the potential has no spin, and was given Y in place of Ho"], "other_endings": [], "bonding": "shortest distance across 2.84 Å (Ho–Se, the film's atom first); contacts within 1.17 times their covalent radii and 0.7 Å of both atoms' shortest: Ho–Se 15.1 per nm² at 2.84–3.00 Å, Ho–Cd 7.6 per nm² at 3.06–3.19 Å", "structure": {"cell_A": [[7.049, 0.0, 0.0], [0.0, 7.497, 0.0], [0.0, 0.0, 50.4]], "symbols": "Cd Cd Se Se Cd Cd Se Se Cd Cd Se Se Cd Cd Se Se Cd Cd Se Se Cd Cd Se Se Cd Cd Se Se Cd Cd Se Se Cd Cd Se Se Cd Cd Se Se Cd Cd Se Se Hg Ho Hg Ho Hg Ho Hg Ho Hg Ho Hg Ho Hg Ho Hg Ho Hg Ho Hg Ho Hg Ho Hg Ho Hg Ho Hg Ho Hg Ho Hg Ho", "substrate_atoms": 44, "positions_from_the_learned_potential_A": [[6.67, 4.56, 7.46], [3.14, 2.93, 7.46], [4.26, 5.13, 6.76], [0.74, 2.36, 6.76], [7.03, 1.24, 9.0], [3.5, 6.25, 9.0], [4.35, 1.27, 9.1], [0.82, 6.22, 9.1], [7.02, 4.98, 11.28], [3.49, 2.51, 11.28], [4.36, 5.01, 11.21], [0.84, 2.48, 11.21], [7.05, 1.25, 13.4], [3.52, 6.25, 13.4], [4.39, 1.25, 13.4], [0.87, 6.25, 13.4], [7.05, 5.0, 15.56], [3.52, 2.5, 15.56], [4.39, 5.0, 15.56], [0.87, 2.5, 15.56], [7.05, 1.25, 17.73], [3.52, 6.25, 17.73], [4.39, 1.25, 17.73], [0.87, 6.25, 17.73], [7.05, 5.0, 19.89], [3.52, 2.5, 19.89], [4.39, 5.0, 19.89], [0.87, 2.5, 19.89], [7.05, 1.25, 22.05], [3.52, 6.25, 22.05], [4.39, 1.25, 22.05], [0.87, 6.25, 22.05], [6.98, 4.98, 24.13], [3.45, 2.52, 24.12], [4.35, 4.99, 24.28], [0.83, 2.52, 24.28], [7.03, 1.31, 26.44], [3.51, 6.2, 26.43], [4.4, 1.18, 26.2], [0.88, 6.33, 26.21], [0.18, 5.39, 28.55], [3.71, 2.12, 28.54], [3.73, 5.74, 29.14], [0.2, 1.78, 29.14], [0.23, 5.64, 43.64], [5.51, 0.02, 41.93], [0.23, 5.65, 40.04], [5.51, 0.02, 38.14], [0.23, 5.64, 36.29], [5.51, 0.02, 34.41], [0.24, 5.65, 32.5], [5.51, 7.49, 30.64], [3.75, 5.64, 43.64], [1.99, 0.02, 41.93], [3.76, 5.65, 40.04], [1.99, 0.02, 38.14], [3.75, 5.64, 36.29], [1.99, 0.02, 34.41], [3.75, 5.63, 32.69], [1.98, 0.02, 30.64], [0.23, 1.89, 43.64], [5.51, 3.77, 41.93], [0.23, 1.9, 40.04], [5.51, 3.77, 38.14], [0.23, 1.9, 36.29], [5.52, 3.77, 34.4], [0.22, 1.9, 32.69], [5.51, 3.76, 30.61], [3.75, 1.89, 43.64], [1.99, 3.77, 41.93], [3.76, 1.9, 40.04], [1.99, 3.77, 38.14], [3.75, 1.9, 36.29], [1.99, 3.76, 34.4], [3.76, 1.88, 32.49], [1.99, 3.75, 30.61]], "relaxed_positions_A": [[6.67, 4.56, 7.46], [3.14, 2.93, 7.46], [4.26, 5.13, 6.76], [0.74, 2.36, 6.76], [7.03, 1.24, 9.0], [3.5, 6.25, 9.0], [4.35, 1.27, 9.1], [0.82, 6.22, 9.1], [7.02, 4.98, 11.28], [3.49, 2.51, 11.28], [4.36, 5.01, 11.21], [0.84, 2.48, 11.21], [7.05, 1.25, 13.4], [3.52, 6.25, 13.4], [4.39, 1.25, 13.4], [0.87, 6.25, 13.4], [7.05, 5.0, 15.56], [3.52, 2.5, 15.56], [4.39, 5.0, 15.56], [0.87, 2.5, 15.56], [7.05, 1.25, 17.73], [3.52, 6.25, 17.73], [4.39, 1.25, 17.73], [0.87, 6.25, 17.73], [7.05, 5.0, 19.89], [3.52, 2.5, 19.89], [4.39, 5.0, 19.89], [0.87, 2.5, 19.89], [7.05, 1.25, 22.05], [3.52, 6.25, 22.05], [4.39, 1.25, 22.05], [0.87, 6.25, 22.05], [7.02, 5.01, 24.19], [3.5, 2.49, 24.19], [4.39, 4.97, 24.25], [0.86, 2.54, 24.25], [7.08, 1.37, 26.47], [3.56, 6.14, 26.47], [4.47, 1.11, 26.21], [0.95, 6.39, 26.2], [0.09, 5.25, 28.42], [3.61, 2.27, 28.42], [3.69, 5.8, 29.23], [0.17, 1.72, 29.23], [0.2, 5.63, 43.52], [5.49, 0.01, 41.81], [0.21, 5.64, 39.92], [5.49, 0.01, 38.02], [0.21, 5.64, 36.17], [5.49, 0.02, 34.33], [0.22, 5.61, 32.42], [5.5, 7.48, 30.68], [3.73, 5.63, 43.52], [1.97, 0.01, 41.81], [3.73, 5.64, 39.92], [1.97, 0.01, 38.02], [3.73, 5.64, 36.17], [1.97, 0.01, 34.33], [3.72, 5.61, 32.68], [1.97, 0.04, 30.68], [0.2, 1.88, 43.52], [5.49, 3.76, 41.81], [0.21, 1.89, 39.92], [5.49, 3.76, 38.02], [0.21, 1.89, 36.17], [5.49, 3.77, 34.34], [0.2, 1.92, 32.68], [5.48, 3.76, 30.53], [3.73, 1.88, 43.52], [1.97, 3.76, 41.81], [3.73, 1.89, 39.92], [1.97, 3.76, 38.02], [3.73, 1.89, 36.17], [1.97, 3.76, 34.34], [3.74, 1.91, 32.42], [1.95, 3.75, 30.53]], "largest_force_eV_per_A": 0.036}, "notes_on_the_results": {"warnings": ["The Fermi level has reached r²SCAN's own conduction band, whose carriers hold it back, so the barriers are less sure. The edges are read just behind the relaxed atoms.", "A negative barrier's size isn't reliable, since the edges were corrected after the charge had settled, and the k-mesh misses the band's extremum. It means that there is little or no barrier, and that the other is about the gap.", "The joined cell has rearranged, moving an atom of Se in CdSe by 1.3 Å, and another search could end elsewhere.", "The crystals have begun to react or mix, and the values include that. These atoms have lost at least half of their shortest bonds to their own crystal, and are bonded to the other: 2 Cd of CdSe (from Se to Ho) and 2 Se of CdSe (from Cd to Ho)."]}, "run_times": ["structure search with the learned potential PET-MAD and D3 (76 atoms): 114 s on 16 vCPUs (AMD EPYC).", "r²SCAN+rVV10 potentials and edges of a bulk crystal in our DFT code (4 atoms): 6 s on 16 vCPUs (AMD EPYC).", "HSE06 band edges of a bulk crystal in our DFT code (4 atoms): 26 s on 16 vCPUs (Intel Xeon).", "r²SCAN+rVV10 relaxation of a slab in our DFT code, 3 runs (32 to 76 atoms): 48 to 191 s each on 16 vCPUs (AMD EPYC).", "r²SCAN+rVV10 single point of a slab in our DFT code, 3 runs (32 to 76 atoms): 59 to 430 s each on 16 vCPUs (AMD EPYC)."]}